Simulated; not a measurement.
{"material": "Cc Ga₂Se₃(010) on P-4m2 CdZnTe₂(100) [zincblende (110)]", "family": "junctions of semiconductors and insulators", "design": {"substrate": "CdZnTe2", "film": "Ga2Se3", "fit": 1}, "method": "One abrupt interface between two stoichiometric slabs in vacuum, at 0 K, with the film strained to the substrate. Indices are on the axes of each space group's standard setting. Each crystal was relaxed beforehand in r²SCAN+rVV10 in VASP. The learned potential PET-MAD ranked its faces and endings, and with D3 chose the arrangement, and but for magnetic metals and some other magnets set the film's thinning and inner displacements and each slab's far face, which DFT holds as they are. r²SCAN+rVV10 in our DFT code (PAW, 480 eV, dipole correction) relaxed up to 6 Å on each side of the interface, and the same atoms of each slab alone, for up to three pairs of endings. The values are those of the pair with the highest work of separation less the cost of its two cuts, which is the potential's less what the bare slabs gain in DFT. Band edges are those of the unstrained bulk crystals in HSE06, plus any spin–orbit shift from r²SCAN in VASP, lined up by the atoms' potentials in each slab's middle, and followed to the interface along any field there.", "check_against_measurements": {"summary": "The valence offsets were compared with published measurements on 103 pairs, whatever face was measured, and the conduction offsets on 40, many of them derived from measured gaps. They were 0.91 and 0.93 eV off (root mean square). Half of the valence offsets were within 0.38 eV, but 19 missed by over 1 eV, and the worst by 3.9 eV. Sorted afterwards, those with a face that is said to be made neutral by a partly filled plane, or with a warning of a field, did no better than predicting no change, and those with a gap of over 6 eV were about 1.2 eV off. The work and the dipole are unchecked. About a fifth of the library was added after this comparison: most of its magnets, ordered alloys and semimetals, every crystal of over 24 atoms, and those with Pr, Nd or a noble gas.", "properties": {"valence offset": {"bar": "missed, with a mean error in a change of 0.92 eV, against a bar of 0.35 and 1.76 for predicting no change", "least_change_taken_as_resolved": "0.95 eV"}, "conduction offset": {"bar": "missed, with a mean error in a change of 0.70 eV, against a bar of 0.35 and 1.42 for predicting no change", "least_change_taken_as_resolved": "0.95 eV"}}}, "known_limit": "Our DFT code often warns that a k-mesh, which is shifted off Γ, lacks the crystal's symmetry. For 107 bulk crystals with that warning, the HSE06 gaps were within 0.1 eV of VASP's. Its effect on the slabs is untested.", "warnings": ["Under this face, CdZnTe₂'s ordered cell has planes with unlike shares of Cd and Zn, where a random alloy's are alike. So its bare levels and the values belong to this ordering and ending, and needn't be the alloy's.", "CdZnTe₂ is a small ordered cell, which stands for a crystal whose mixed atoms are usually disordered. Its gap and band edges may differ from a random one's by a few tenths of an eV.", "Nothing tests how far the two crystals would react in time, or whether this interface could be grown. Other faces, endings or oxygen contents can give very different values."], "substrate": {"formula": "CdZnTe2", "space_group": "P-4m2", "lattice_lengths_A": [4.431, 4.431, 6.381], "face": "(100)", "cells_in_the_ending": 1, "outer_planes_before_relaxing": "CdTe, ZnTe at 2.2 Å", "on_the_relaxed_bare_face": "each element's outermost atom lies at a depth of 0.0 Å for Te, 0.7 Å for Cd and 2.3 Å for Zn", "hse06_gap_eV": 1.53, "r2scan_rvv10_gap_without_spin_orbit_coupling_eV": 1.36, "spin_orbit_coupling_included": true, "bare_ionisation_energy_eV": 5.32, "bare_electron_affinity_eV": 3.79}, "film": {"formula": "Ga2Se3", "space_group": "Cc", "lattice_lengths_A": [6.68, 11.665, 6.658], "face": "(010)", "cells_in_the_ending": 1, "outer_planes_before_relaxing": "GaSe₂, Ga₂Se₂ at 2.0 Å", "on_the_relaxed_bare_face": "each element's outermost atom lies at a depth of 0.0 Å for Se and 0.6 Å for Ga", "note": "The lattice lengths are the unstrained crystal's, and the bare levels the strained film's.", "hse06_gap_eV": 2.06, "r2scan_rvv10_gap_without_spin_orbit_coupling_eV": 1.6, "spin_orbit_coupling_included": true, "bare_ionisation_energy_eV": 5.8, "bare_electron_affinity_eV": 3.74}, "fit": "2 cells of Ga₂Se₃(010) on 3 of CdZnTe₂(100), with [101] along [011], in 84.8 Å² and 140 atoms; the film is strained by +1.1% and −0.5% in the plane and −0.1% along its normal", "values": {"valence_offset_eV": -0.2, "conduction_offset_eV": 0.33, "work_of_separation_J_per_m2": 0.36, "shortest_distance_across_A": 2.65, "interface_dipole_eV": 0.28, "alignment": "straddling (type I), with the lower conduction edge in CdZnTe₂ and the higher valence edge in CdZnTe₂"}, "standard_errors": {}, "definitions": {"valence_offset_eV": "The film's valence edge less the substrate's.", "conduction_offset_eV": "The film's conduction edge less the substrate's.", "work_of_separation_J_per_m2": "The energy to part the interface into two relaxed slabs, with the film still strained.", "shortest_distance_across_A": "The shortest distance between an atom of the substrate and one of the film.", "interface_dipole_eV": "How far joining raises the film's levels against the substrate's, from where a common vacuum level puts them."}, "search": ["the learned potential PET-MAD, with D3's dispersion, relaxed 32 placings of 2 pairs of endings, and has a work of separation of 0.35 J/m² for this one", "CdZnTe₂ ends, before relaxing and in one cell of its face, in CdTe, ZnTe at 2.2 Å", "Ga₂Se₃ ends, before relaxing and in one cell of its face, in GaSe₂, Ga₂Se₂ at 2.0 Å", "CdZnTe₂'s indices are on its ordered cell's axes, and its (100) is the (110) face of its parent zincblende"], "other_endings": ["in the same DFT with CdZnTe₂ ending in ZnTe, CdTe at 2.2 Å, which ranks 0.09 J/m² behind: valence offset +0.02 eV, conduction offset +0.54 eV, dipole +0.39 eV and work of separation 0.27 J/m², with a bare ionisation energy of 5.42 eV for CdZnTe₂ and Se–Zn nearest across (its joined cell's furthest atom, of Zn, moved 1.00 Å)"], "bonding": "shortest distance across 2.65 Å (Ga–Te, the film's atom first); contacts within 1.17 times their covalent radii and 0.7 Å of both atoms' shortest: Ga–Te 2.4 per nm² at 2.65–2.68 Å, Se–Cd 4.7 per nm² at 2.75–3.02 Å", "structure": {"cell_A": [[4.431, 6.381, 0.0], [-8.861, 6.381, 0.0], [0.0, 0.0, 57.6]], "symbols": "Zn Te Cd Te Zn Te Cd Te Zn Te Cd Te Zn Te Cd Te Zn Te Cd Te Zn Te Cd Te Zn Te Cd Te Zn Te Cd Te Zn Te Cd Te Zn Te Cd Te Zn Te Cd Te Zn Te Cd Te Zn Te Cd Te Zn Te Cd Te Zn Te Cd Te Se Se Ga Se Ga Ga Se Ga Se Se Se Se Ga Se Ga Ga Se Ga Se Se Se Se Ga Se Ga Ga Se Ga Se Se Se Se Ga Se Ga Ga Se Ga Se Se Se Se Ga Se Ga Ga Se Ga Se Se Se Se Ga Se Ga Ga Se Ga Se Se Se Se Ga Se Ga Ga Se Ga Se Se Se Se Ga Se Ga Ga Se Ga Se Se", "substrate_atoms": 60, "positions_from_the_learned_potential_A": [[-2.22, 9.16, 7.59], [-4.43, 8.03, 6.81], [-4.43, 6.47, 9.15], [-2.22, 11.1, 9.32], [-2.22, 9.57, 11.47], [-4.43, 8.11, 11.47], [-4.43, 6.38, 13.69], [-2.22, 11.03, 13.69], [-2.22, 9.57, 15.91], [-4.43, 8.11, 15.91], [-4.43, 6.38, 18.12], [-2.22, 11.03, 18.12], [-2.22, 9.57, 20.34], [-4.43, 8.11, 20.34], [-4.42, 6.41, 22.58], [-2.22, 11.1, 22.47], [-2.04, 9.61, 24.6], [-4.39, 8.25, 24.7], [-4.86, 6.72, 26.96], [-1.98, 10.78, 26.86], [-6.65, 9.16, 7.59], [-0.0, 1.64, 6.81], [0.0, 0.09, 9.15], [2.21, 4.72, 9.32], [2.22, 3.19, 11.47], [0.0, 1.73, 11.47], [0.0, 0.0, 13.69], [2.22, 4.65, 13.69], [2.22, 3.19, 15.91], [0.0, 1.73, 15.91], [0.0, 0.0, 18.12], [2.22, 4.65, 18.12], [2.22, 3.19, 20.34], [0.0, 1.73, 20.34], [-0.0, 0.09, 22.62], [2.23, 4.7, 22.53], [2.22, 3.21, 24.7], [-0.02, 1.81, 24.89], [-4.16, 12.38, 26.62], [2.21, 4.73, 26.95], [-2.22, 2.78, 7.59], [-0.0, 8.03, 6.81], [0.0, 6.47, 9.15], [-2.22, 4.72, 9.32], [-2.22, 3.19, 11.47], [-0.0, 8.11, 11.47], [0.0, 6.38, 13.69], [-2.22, 4.65, 13.69], [-2.22, 3.19, 15.91], [-0.0, 8.11, 15.91], [0.0, 6.38, 18.12], [-2.22, 4.65, 18.12], [-2.22, 3.19, 20.34], [-0.0, 8.11, 20.34], [-0.01, 6.37, 22.54], [-2.23, 4.64, 22.54], [-2.34, 3.16, 24.74], [0.02, 7.96, 24.86], [-0.06, 6.4, 27.31], [-2.54, 5.03, 26.64], [2.34, 5.13, 50.79], [-0.07, 1.84, 50.65], [-1.82, 10.45, 50.19], [1.21, 8.28, 48.82], [-1.09, 7.52, 48.73], [-5.6, 10.77, 48.73], [-3.25, 11.46, 48.54], [2.23, 7.32, 46.8], [2.18, 4.99, 46.72], [0.02, 2.0, 46.71], [1.14, 8.38, 44.87], [-3.39, 11.36, 44.85], [-1.07, 7.32, 44.81], [2.32, 5.06, 42.99], [-0.01, 4.33, 42.93], [2.21, 7.52, 42.84], [0.11, 1.87, 42.77], [-3.29, 4.13, 40.96], [1.04, 8.17, 40.91], [-3.29, 11.57, 40.89], [2.25, 5.19, 39.05], [-0.07, 1.79, 39.03], [-2.18, 10.51, 38.98], [1.22, 8.25, 37.17], [-1.12, 7.52, 37.1], [-5.55, 10.71, 37.01], [-3.21, 11.44, 36.95], [2.25, 7.32, 35.13], [2.15, 4.98, 35.09], [0.03, 2.0, 35.07], [1.13, 8.33, 33.15], [-3.21, 11.3, 33.34], [-1.12, 7.33, 33.13], [2.3, 4.92, 31.47], [-0.03, 4.31, 31.69], [2.25, 7.35, 31.2], [0.09, 1.91, 31.26], [-2.85, 4.12, 29.1], [1.48, 8.11, 29.05], [-3.76, 11.88, 29.59], [-4.3, 5.13, 50.79], [-2.28, 8.22, 50.65], [0.4, 4.07, 50.19], [-5.44, 8.28, 48.82], [-7.74, 7.52, 48.73], [-3.38, 4.39, 48.73], [-1.03, 5.08, 48.54], [-4.41, 7.32, 46.8], [-4.46, 4.99, 46.72], [-2.19, 8.38, 46.71], [-5.51, 8.38, 44.87], [-1.17, 4.98, 44.85], [-7.72, 7.32, 44.81], [-4.32, 5.06, 42.99], [-2.22, 10.71, 42.93], [-4.44, 7.52, 42.84], [-2.11, 8.25, 42.77], [-5.5, 10.51, 40.96], [-5.6, 8.17, 40.91], [-1.08, 5.19, 40.89], [-4.4, 5.19, 39.05], [-2.28, 8.17, 39.03], [0.04, 4.13, 38.98], [-5.43, 8.25, 37.17], [-7.76, 7.52, 37.1], [-3.33, 4.33, 37.01], [-1.0, 5.06, 36.95], [-4.39, 7.32, 35.13], [-4.5, 4.98, 35.09], [-2.18, 8.38, 35.07], [-5.46, 8.28, 33.13], [-1.34, 5.04, 33.46], [-7.71, 7.24, 33.2], [-4.4, 4.9, 30.96], [-2.38, 10.75, 31.21], [-4.37, 7.32, 31.14], [-2.13, 8.28, 31.04], [-5.62, 10.46, 29.32], [-5.62, 8.06, 29.23], [-0.89, 5.29, 29.72]], "relaxed_positions_A": [[-2.22, 9.16, 7.59], [-4.43, 8.03, 6.81], [-4.43, 6.47, 9.15], [-2.22, 11.1, 9.32], [-2.22, 9.57, 11.47], [-4.43, 8.11, 11.47], [-4.43, 6.38, 13.69], [-2.22, 11.03, 13.69], [-2.22, 9.57, 15.91], [-4.43, 8.11, 15.91], [-4.43, 6.38, 18.12], [-2.22, 11.03, 18.12], [-2.22, 9.57, 20.34], [-4.43, 8.11, 20.34], [-4.43, 6.41, 22.59], [-2.22, 11.1, 22.46], [-2.01, 9.62, 24.59], [-4.4, 8.26, 24.7], [-4.88, 6.7, 26.95], [-2.0, 10.76, 26.85], [-6.65, 9.16, 7.59], [-0.0, 1.64, 6.81], [0.0, 0.09, 9.15], [2.21, 4.72, 9.32], [2.22, 3.19, 11.47], [0.0, 1.73, 11.47], [0.0, 0.0, 13.69], [2.22, 4.65, 13.69], [2.22, 3.19, 15.91], [0.0, 1.73, 15.91], [0.0, 0.0, 18.12], [2.22, 4.65, 18.12], [2.22, 3.19, 20.34], [0.0, 1.73, 20.34], [-0.01, 0.1, 22.64], [2.23, 4.7, 22.53], [2.23, 3.22, 24.71], [-0.01, 1.81, 24.91], [-4.17, 12.39, 26.64], [2.21, 4.73, 26.95], [-2.22, 2.78, 7.59], [-0.0, 8.03, 6.81], [0.0, 6.47, 9.15], [-2.22, 4.72, 9.32], [-2.22, 3.19, 11.47], [0.0, 8.11, 11.47], [0.0, 6.38, 13.69], [-2.22, 4.65, 13.69], [-2.22, 3.19, 15.91], [0.0, 8.11, 15.91], [0.0, 6.38, 18.12], [-2.22, 4.65, 18.12], [-2.22, 3.19, 20.34], [0.0, 8.11, 20.34], [-0.01, 6.37, 22.55], [-2.23, 4.64, 22.54], [-2.33, 3.17, 24.74], [0.03, 7.95, 24.86], [-0.07, 6.4, 27.33], [-2.54, 5.04, 26.63], [2.34, 5.14, 50.79], [-0.07, 1.85, 50.65], [-1.82, 10.45, 50.19], [1.2, 8.29, 48.82], [-1.1, 7.52, 48.73], [-5.6, 10.78, 48.73], [-3.25, 11.47, 48.54], [2.23, 7.33, 46.81], [2.18, 5.0, 46.72], [0.02, 2.01, 46.71], [1.14, 8.39, 44.87], [-3.39, 11.37, 44.85], [-1.07, 7.33, 44.81], [2.32, 5.06, 42.99], [-0.01, 4.34, 42.93], [2.2, 7.53, 42.84], [0.11, 1.87, 42.77], [-3.29, 4.14, 40.96], [1.04, 8.18, 40.91], [-3.29, 11.58, 40.89], [2.24, 5.2, 39.05], [-0.07, 1.8, 39.03], [-2.18, 10.52, 38.98], [1.21, 8.25, 37.17], [-1.12, 7.53, 37.1], [-5.55, 10.72, 37.01], [-3.22, 11.44, 36.95], [2.25, 7.33, 35.13], [2.15, 4.99, 35.09], [0.03, 2.01, 35.07], [1.12, 8.34, 33.15], [-3.22, 11.3, 33.34], [-1.12, 7.33, 33.13], [2.3, 4.92, 31.47], [-0.04, 4.31, 31.69], [2.24, 7.35, 31.21], [0.09, 1.91, 31.25], [-2.86, 4.12, 29.09], [1.48, 8.12, 29.05], [-3.74, 11.88, 29.59], [-4.3, 5.14, 50.79], [-2.29, 8.23, 50.65], [0.39, 4.07, 50.19], [-5.44, 8.29, 48.82], [-7.74, 7.52, 48.73], [-3.39, 4.4, 48.73], [-1.03, 5.09, 48.54], [-4.42, 7.33, 46.81], [-4.47, 5.0, 46.72], [-2.19, 8.39, 46.71], [-5.51, 8.39, 44.87], [-1.18, 4.99, 44.85], [-7.72, 7.33, 44.81], [-4.32, 5.06, 42.99], [-2.23, 10.72, 42.93], [-4.44, 7.53, 42.84], [-2.11, 8.25, 42.77], [-5.51, 10.52, 40.96], [-5.61, 8.18, 40.91], [-1.08, 5.2, 40.89], [-4.4, 5.2, 39.05], [-2.29, 8.18, 39.03], [0.03, 4.14, 38.98], [-5.43, 8.25, 37.17], [-7.77, 7.53, 37.1], [-3.34, 4.34, 37.01], [-1.0, 5.06, 36.95], [-4.4, 7.33, 35.13], [-4.5, 4.99, 35.09], [-2.19, 8.39, 35.07], [-5.46, 8.28, 33.13], [-1.34, 5.04, 33.47], [-7.71, 7.25, 33.19], [-4.39, 4.89, 30.97], [-2.38, 10.75, 31.21], [-4.37, 7.31, 31.14], [-2.13, 8.27, 31.04], [-5.61, 10.46, 29.33], [-5.63, 8.06, 29.23], [-0.89, 5.27, 29.71]], "largest_force_eV_per_A": 0.018}, "run_times": ["structure search with the learned potential PET-MAD and D3 (140 atoms): 263 s on 16 vCPUs (AMD EPYC).", "r²SCAN+rVV10 potentials and edges of a bulk crystal in our DFT code, 2 runs (4 to 10 atoms): 5 to 39 s each on 16 vCPUs (AMD EPYC).", "HSE06 band edges of a bulk crystal in our DFT code, 2 runs (4 to 10 atoms): 8 to 19 s each on 16 vCPUs (AMD EPYC).", "r²SCAN+rVV10 relaxation of a slab in our DFT code, 5 runs (60 to 140 atoms): 31 to 404 s each on 16 vCPUs (AMD EPYC, Intel Xeon).", "r²SCAN+rVV10 single point of a slab in our DFT code, 5 runs (60 to 140 atoms): 42 to 312 s each on 16 vCPUs (AMD EPYC, Intel Xeon)."]}